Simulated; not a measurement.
{"film": "amorphous In–Ga–Zn oxide (In:Ga:Zn = 2:1:1)", "defect": "one F in place of an O", "series": "F atoms in place of O in amorphous In–Ga–Zn oxide (In:Ga:Zn = 2:1:1), from site to site", "method": "Plane-wave PAW DFT in our DFT code, at the one k-point (¼, ¼, ¼) and at the film's own fixed lattice. r²SCAN found the structures, with the middle of a smooth cutoff at 330 eV in the searches and then at 540 eV. HSE06, DD-PBE0 and HISS are single points at those structures, at 510 eV. DD-PBE0 has 1/ε∞ = 0.267 of exact exchange, by the film's calculated ε∞, and HISS is a double range-separated hybrid. An even number of electrons was relaxed without spin, and then tested for a lower magnetic state in r²SCAN, but not in the hybrids. \"HSE06, relaxed\" is no single point, but has each structure converged again in HSE06. At each charge DFT relaxed starting structures about the site. Where a first round of those gave a form of the wanted sort, with an even number of electrons, a learned potential proposed more. The lowest form of that sort was taken, which needn't be the lowest in the cell. Where hops were searched, it then settled, step by step, into any lower minimum that it reaches with its charge kept, either over less than 0.2 eV or, if that minimum is no hop away, by a way no higher than its lowest hop. The film wasn't annealed about it. At +1 it's the ion F⁻ at the chosen O's site, or within 2.5 Å of it. At −1, r²SCAN searched for a form that traps two further electrons on metals, of which one lies within 4.2 Å of that site or of the ion. Where there is none, or the level (+1/−1) lies over the conduction edge, it's a shallow donor as far as this search shows, and any such trap is at most metastable. Its starts had the ion at or beside its site, so that form and level are for an ion that has had no time to diffuse away. Parting into a neutral vacancy and a distant ion is often lower, and is estimated apart, where both were calculated. That adds the vacancy's formation energy to that of the added ion that is its cell's lowest in r²SCAN, with no interaction or barrier. Charge 0 wasn't searched, since all three traps of one electron that we tested gave it to the band in a larger cell. A hop moves the defect by over 1.5 Å, or changes which anions are bonded to each other. It keeps its charge all the way, and in r²SCAN has a barrier back of at least 0.15 eV. Ways on which the charge leaves for a band weren't aimed at, and don't count. A move of under 2.5 Å counts only if the ion both loses a metal and gains one. Changing places with an O was hardly searched. A hop may only cross the void that it's in, and leaving that can take several times as much, so the lowest doesn't show how mobile it is. Its hops were aimed at places between the film's atoms. Most leave its own site vacant, though an O may move in. Those by way of a second vacancy, which may be far lower, weren't searched. A hop's barrier is r²SCAN's highest saddle over the start, with no zero-point energy or correction for images. Where it has several, those within 0.1 eV of that one were tested too, and some lower ones, as where its prefactor is large. Its rate adds the waiting time over any of them that lengthens the wait by a quarter or more in some method. An untested one may still be the slowest. A rate is along that one way, and counts no time in any minimum but the start. A hop's end may fall further. A single hop may be undone, so these aren't the activation energies of diffusion. Climbing-image nudged elastic bands (NEBs) ran towards the likeliest neighbouring minima. A saddle was sought at each hump, and any that converged was relaxed down both sides, until saddles, or NEBs with no hump, joined the two ends, or a few rounds had run. The lowest hops found are given, with each sort of end in turn. Rates are from harmonic transition-state theory with quantum modes and no thermal expansion, times Skodje and Truhlar's tunnelling factor for a parabolic barrier. A prefactor is one saddle's rate divided by exp(−barrier/kT), so it includes the zero-point energy, which the barrier leaves out. Every method's rate has r²SCAN's prefactor, in which any other mode within 15 cm⁻¹ of zero counts as 15. The modes are the whole cell's, at the lower cutoff. Structures and charges are r²SCAN's. A way that was still unjoined after a few rounds of NEBs was dropped, unless those put it under every joined hop, in which case more were run. In, Ga and Zn count as bonded to O, F or N within 2.65, 2.35 and 2.5 Å, and to Cl within 0.35 more. Two anions are bonded within 2.1 Å, or 2.3 with Cl. A metal's count of O leaves out an added O₂. Its bond to O is broken or made if it passes that length by 0.15 Å on both sides.", "film's_making": "The film is modelled by 8 cubic, periodic and stoichiometric cells of 171 atoms, with no surface and no hydrogen of their own. A learned potential cooled each from a melt, at 10 K/ps from 1,900 to 700 K, at no pressure. r²SCAN relaxed the cells to zero pressure, though a cube keeps a shear stress of about 1 GPa, and aged them: it put a vacancy (neutral, and +2) or a proton at each O, or a hydride beside each metal atom, relaxed, undid that and relaxed again, and kept any form that was over 0.04 eV lower with no O–O or metal–metal bond. A wider search can still find lower ones. A sputtered or ALD film isn't made so, and its structure may differ.", "known_errors": "At 14 sites of seven such defects in two compositions, r²SCAN's search was repeated with about twice the starts and paths. Two, of F and Cl in an O's place, found lower starts and hadn't ended. Of the others' 14 lowest barriers, eight stayed within 0.05 eV, and six fell, by 3 to 23%, so a lower hop is often missed. Converged again in cells four times as large, in r²SCAN at the lower cutoff, 13 barriers moved by 0.06 eV (root mean square; 4% of their mean), and one of them by about 20%. Another, which moves 26 atoms, didn't converge there. At the same structures, 94 r²SCAN barriers, none of them O₂'s, differed in VASP by 0.05 eV (root mean square; 4% of their mean), and the oxide ion's by 9%. Against the RPA at the same structures, 131 barriers of F, Cl, N₂ and the oxide ion differed by 8% in r²SCAN, 4% in HSE06, 5% in DD-PBE0 and 14% in HISS (root mean squares, over their mean of 1.3 eV). These defects' prefactors weren't tested, and nor was the harmonic approximation.", "lab_check": "We know of no measured barrier or rate that is surely this defect's, so these values are unchecked.", "cell": {"atoms": "In36 Ga18 Zn18 O99", "side_Å": 13.07, "film's_density_g/cm³": 6.1}, "site": "cell 1, site 74 (In2Zn2), an O that was chosen at random, apart from its cell's others", "charges": [{"charge": "+1", "start": {"it_is": "a fluoride ion", "its_anions": [{"atom": "F", "its_metals_(and_how_many_O_each_has)": "Zn at 1.97 Å (3 O), Zn at 2.09 Å (3 O), In at 2.31 Å (5 O)", "Bader_charge_e": -0.79}]}, "search": "18 relaxations at neighbouring places, 15 NEBs and 12 saddles, some of which may be the same", "hops": [{"hop": "F moves to another place", "its_move_Å": 3.6, "its_metals": {"kept": "none", "lost": "InZn2", "gained": "InGa"}, "from_its_site_at_the_start_and_the_end_Å": [0.3, 3.4], "an_O_ends_within_1_Å_of_where_it_was": false, "saddles_on_the_way": 1, "film's_change": {"furthest_move": "F by 3.60 Å", "move_over_0.5_Å": "1 F and 3 O", "bonds_made": "2 Zn–O"}, "saddle": {"its_unstable_mode_moves_most": "F", "its_anions": [{"atom": "F", "its_metals_(and_how_many_O_each_has)": "In at 2.07 Å (5 O)", "Bader_charge_e": -0.79}], "atoms_within_3.5_Å_of_the_moving_F_xyz": "F 0.00 0.00 0.00; In -1.37 -1.43 -0.62; O 0.27 -1.26 -2.19; O 1.59 1.72 1.12; O -1.77 -1.23 1.50; Ga 2.51 0.20 1.14; Ga 0.26 0.49 -2.79; Zn 0.10 -1.43 2.49; O -2.63 1.45 0.04; O 2.90 -0.72 -0.43; O 2.05 -1.28 2.14; In 1.65 2.69 -0.67; O -0.32 3.17 -0.99; In -2.11 0.82 2.46; In 1.92 -2.32 -1.46; Ga -1.59 2.94 0.32; O -0.41 0.16 3.37", "imaginary_wavenumber_cm⁻¹": 115}, "end": {"it_is": "a fluoride ion", "its_anions": [{"atom": "F", "its_metals_(and_how_many_O_each_has)": "Ga at 1.99 Å (4 O), In at 2.20 Å (5 O)", "Bader_charge_e": -0.79}]}, "end_over_the_start_eV": {"r²SCAN": 2.07, "HSE06": 2.16, "DD-PBE0": 2.18, "HISS": 2.33, "HSE06, relaxed": 2.13}, "barrier_eV": {"r²SCAN": 2.47, "HSE06": 2.57, "DD-PBE0": 2.6, "HISS": 2.79, "HSE06, relaxed": 2.56}, "barrier's_range_across_methods": {"eV": 0.32, "percent_of_their_mean": 12}, "zero-point_change_eV": -0.04, "rates": {"100 °C": {"prefactor_THz": 69.0, "log10_of_the_rate_per_second": {"r²SCAN": -19.6, "HSE06": -20.9, "DD-PBE0": -21.3, "HISS": -23.8, "HSE06, relaxed": -20.8}, "range_in_decades": 4.3}, "250 °C": {"prefactor_THz": 62.0, "log10_of_the_rate_per_second": {"r²SCAN": -10.0, "HSE06": -11.0, "DD-PBE0": -11.2, "HISS": -13.1, "HSE06, relaxed": -10.9}, "range_in_decades": 3.1}, "400 °C": {"prefactor_THz": 60.0, "log10_of_the_rate_per_second": {"r²SCAN": -4.7, "HSE06": -5.5, "DD-PBE0": -5.7, "HISS": -7.1, "HSE06, relaxed": -5.4}, "range_in_decades": 2.4}}}], "barriers_of_the_other_hops_that_were_found,_in_r²SCAN_at_the_lower_cutoff_eV": [3.15, 3.23]}], "note_on_the_runs": "A run of rough relaxations has up to four, with the time of all and the steps of the longest.", "run_times": ["rough r²SCAN relaxations of a search, in our DFT code, 5 runs (171 atoms): 413 to 930 s each on 4 vCPUs (AMD EPYC, AMD EPYC 9755).", "rough r²SCAN bands, with their saddles and descents, in our DFT code, 15 runs (171 atoms): 596 to 3,301 s each on 4 vCPUs (AMD EPYC, AMD EPYC 9755, Intel Xeon).", "r²SCAN saddle search and single point, in our DFT code (171 atoms): 321 s on 8 vCPUs (AMD EPYC 9755).", "single points in HSE06, DD-PBE0, HISS, with the search for lower states, in our DFT code, 2 runs (171 atoms): 44 to 71 s each on one H100.", "HSE06 saddle search and single point, in our DFT code (171 atoms): 32 s on one H100.", "r²SCAN relaxation and single point, in our DFT code (171 atoms): 298 s on 8 vCPUs (AMD EPYC 9755).", "HSE06 relaxation and single point, in our DFT code (171 atoms): 42 s on one H100.", "the whole cell's rough r²SCAN force constants, by finite differences, in our DFT code, 2 runs (171 atoms): 209 to 215 s each on one H100."]}